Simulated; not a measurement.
{"series": "Cl at the grain boundaries of Cu (fcc)", "what_changes": "the boundary", "about": "These values are gathered from the members' own records, and the series may have further members that aren't given here. A pair of members is compared in the methods that have both. The methods disagree on it if two put it in opposite orders, each by more than any stated margin, and it's otherwise too close to tell if one is within that margin. Signs are counted likewise. A percentage is null where the mean size is within the margin. Agreement between methods doesn't show that they're right.", "quantities": [{"quantity": "segregation energy, in eV: the guest's lowest form at the boundary less its lowest in the bulk, so negative where it's bound", "methods_and_checks": ["r²SCAN relaxations, from a learned potential's search, with the other methods as single points on those structures, scaled to their own lattices. They're at 0 K, with one guest in a small periodic cell. In our tests on 14 cases in metals, twice the area moved the lowest segregation energy by 0.04 eV on average (6% of the mean size, and at most 0.20 eV), and the change in the work of separation by 0.05 eV on average (5% of the mean size, and at most 0.39 eV). Harder searches on other potentials found a form over 0.05 eV lower, in the bulk or at the boundary, in none of 40 random cases, and on the faces in 1 of 40. This sort missed its lab check, of segregation energies in metals. Differences between guests' enthalpies in one metal were off by 0.43 eV, or 139% of their measured size. The median of three of our higher-energy boundaries stood for a polycrystal. Ours is the lowest site's energy at 0 K, while a measurement is made hot, and averages over many sites."], "members": [{"member": "Σ3 (111)[1-10] symmetric tilt boundary", "r²SCAN": 0.01, "PBEsol": 0.0, "RPBE": 0.01}, {"member": "Σ11 (113)[1-10] symmetric tilt boundary", "r²SCAN": -0.51, "PBEsol": -0.46, "RPBE": -0.42}, {"member": "Σ7 (111) twist boundary", "r²SCAN": -0.61, "PBEsol": -0.56, "RPBE": -0.5}, {"member": "Σ3 (112)[1-10] symmetric tilt boundary", "r²SCAN": -0.67, "PBEsol": -0.52, "RPBE": -0.55}, {"member": "Σ9 (114)[1-10] symmetric tilt boundary", "r²SCAN": -0.56, "PBEsol": -0.48, "RPBE": -0.49}, {"member": "Σ9 (111)/(-1-15)[1-10] asymmetric tilt boundary", "r²SCAN": -0.75, "PBEsol": -0.6, "RPBE": -0.62}, {"member": "Σ27 (115)[1-10] symmetric tilt boundary", "r²SCAN": -0.53, "PBEsol": -0.45, "RPBE": -0.44}, {"member": "Σ11 (332)[1-10] symmetric tilt boundary", "r²SCAN": -0.96, "PBEsol": -0.84, "RPBE": -0.82}, {"member": "Σ5 (001) twist boundary", "r²SCAN": -0.9, "PBEsol": -0.8, "RPBE": -0.76}, {"member": "Σ13 (320)[001] symmetric tilt boundary", "r²SCAN": -1.0, "PBEsol": -0.88, "RPBE": -0.85}, {"member": "Σ9 (221)[1-10] symmetric tilt boundary", "r²SCAN": -0.78, "PBEsol": -0.7, "RPBE": -0.64}, {"member": "Σ19 (331)[1-10] symmetric tilt boundary", "r²SCAN": -1.02, "PBEsol": -0.91, "RPBE": -0.87}, {"member": "Σ13 (431)[-111] symmetric tilt boundary", "r²SCAN": -1.25, "PBEsol": -1.12, "RPBE": -1.04}, {"member": "Σ13 (510)[001] symmetric tilt boundary", "r²SCAN": -1.4, "PBEsol": -1.22, "RPBE": -1.19}, {"member": "Σ7 (321)[-111] symmetric tilt boundary", "r²SCAN": -1.03, "PBEsol": -0.93, "RPBE": -0.85}, {"member": "Σ5 (310)[001] symmetric tilt boundary", "r²SCAN": -1.25, "PBEsol": -1.1, "RPBE": -1.06}, {"member": "Σ17 (410)[001] symmetric tilt boundary", "r²SCAN": -1.29, "PBEsol": -1.13, "RPBE": -1.1}, {"member": "Σ5 (210)[001] symmetric tilt boundary", "r²SCAN": -1.2, "PBEsol": -1.08, "RPBE": -1.03}], "agreement": {"margin": 0.05, "all methods": {"on_each_member's_sign": {"agree": 17, "disagree": 0, "too_close_to_tell": 1}, "on_each_pair's_order": {"agree": 132, "disagree": 0, "too_close_to_tell": 21}}, "PBEsol against r²SCAN": {"on_each_member's_sign": {"agree": 17, "disagree": 0, "too_close_to_tell": 1}, "on_each_pair's_order": {"agree": 134, "disagree": 0, "too_close_to_tell": 19}, "mean_difference": 0.107, "mean_absolute_difference_as_percent_of_the_mean_size": 12.3, "mean_absolute_difference_in_changes_between_members_as_percent_of_their_mean_size": 13.0}, "RPBE against r²SCAN": {"on_each_member's_sign": {"agree": 17, "disagree": 0, "too_close_to_tell": 1}, "on_each_pair's_order": {"agree": 136, "disagree": 0, "too_close_to_tell": 17}, "mean_difference": 0.138, "mean_absolute_difference_as_percent_of_the_mean_size": 15.8, "mean_absolute_difference_in_changes_between_members_as_percent_of_their_mean_size": 14.7}}}, {"quantity": "change in the ideal work of separation, in eV for each guest, when the boundary is parted into two free faces, with the guest in its lowest form on or just under either face", "methods_and_checks": ["r²SCAN relaxations, from a learned potential's search, with the other methods as single points on those structures, scaled to their own lattices. They're at 0 K, with one guest in a small periodic cell. In our tests on 14 cases in metals, twice the area moved the lowest segregation energy by 0.04 eV on average (6% of the mean size, and at most 0.20 eV), and the change in the work of separation by 0.05 eV on average (5% of the mean size, and at most 0.39 eV). Harder searches on other potentials found a form over 0.05 eV lower, in the bulk or at the boundary, in none of 40 random cases, and on the faces in 1 of 40. This sort passed its lab check, of the sign of a guest's effect on cohesion in metals. Most of those measurements are loose, and the size of the change is unchecked."], "members": [{"member": "Σ3 (111)[1-10] symmetric tilt boundary", "r²SCAN": -3.82, "PBEsol": -3.58, "RPBE": -3.44}, {"member": "Σ11 (113)[1-10] symmetric tilt boundary", "r²SCAN": -3.62, "PBEsol": -3.4, "RPBE": -3.35}, {"member": "Σ7 (111) twist boundary", "r²SCAN": -3.21, "PBEsol": -3.02, "RPBE": -2.93}, {"member": "Σ3 (112)[1-10] symmetric tilt boundary", "r²SCAN": -3.46, "PBEsol": -3.35, "RPBE": -3.23}, {"member": "Σ9 (114)[1-10] symmetric tilt boundary", "r²SCAN": -3.46, "PBEsol": -3.32, "RPBE": -3.12}, {"member": "Σ9 (111)/(-1-15)[1-10] asymmetric tilt boundary", "r²SCAN": -3.34, "PBEsol": -3.24, "RPBE": -3.13}, {"member": "Σ27 (115)[1-10] symmetric tilt boundary", "r²SCAN": -3.63, "PBEsol": -3.45, "RPBE": -3.37}, {"member": "Σ11 (332)[1-10] symmetric tilt boundary", "r²SCAN": -3.16, "PBEsol": -3.02, "RPBE": -2.95}, {"member": "Σ5 (001) twist boundary", "r²SCAN": -3.09, "PBEsol": -2.96, "RPBE": -2.77}, {"member": "Σ13 (320)[001] symmetric tilt boundary", "r²SCAN": -3.16, "PBEsol": -3.03, "RPBE": -2.88}, {"member": "Σ9 (221)[1-10] symmetric tilt boundary", "r²SCAN": -3.31, "PBEsol": -3.14, "RPBE": -3.1}, {"member": "Σ19 (331)[1-10] symmetric tilt boundary", "r²SCAN": -3.08, "PBEsol": -2.93, "RPBE": -2.89}, {"member": "Σ13 (431)[-111] symmetric tilt boundary", "r²SCAN": -2.86, "PBEsol": -2.73, "RPBE": -2.73}, {"member": "Σ13 (510)[001] symmetric tilt boundary", "r²SCAN": -2.83, "PBEsol": -2.76, "RPBE": -2.59}, {"member": "Σ7 (321)[-111] symmetric tilt boundary", "r²SCAN": -3.05, "PBEsol": -2.88, "RPBE": -2.87}, {"member": "Σ5 (310)[001] symmetric tilt boundary", "r²SCAN": -2.99, "PBEsol": -2.9, "RPBE": -2.74}, {"member": "Σ17 (410)[001] symmetric tilt boundary", "r²SCAN": -2.92, "PBEsol": -2.84, "RPBE": -2.67}, {"member": "Σ5 (210)[001] symmetric tilt boundary", "r²SCAN": -2.95, "PBEsol": -2.82, "RPBE": -2.7}], "agreement": {"margin": 0.05, "all methods": {"on_each_member's_sign": {"agree": 18, "disagree": 0}, "on_each_pair's_order": {"agree": 127, "disagree": 2, "too_close_to_tell": 24}}, "PBEsol against r²SCAN": {"on_each_member's_sign": {"agree": 18, "disagree": 0}, "on_each_pair's_order": {"agree": 137, "disagree": 0, "too_close_to_tell": 16}, "mean_difference": 0.143, "mean_absolute_difference_as_percent_of_the_mean_size": 4.4, "mean_absolute_difference_in_changes_between_members_as_percent_of_their_mean_size": 16.0}, "RPBE against r²SCAN": {"on_each_member's_sign": {"agree": 18, "disagree": 0}, "on_each_pair's_order": {"agree": 131, "disagree": 1, "too_close_to_tell": 21}, "mean_difference": 0.249, "mean_absolute_difference_as_percent_of_the_mean_size": 7.7, "mean_absolute_difference_in_changes_between_members_as_percent_of_their_mean_size": 20.3}}}]}